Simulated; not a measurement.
{"material": "Pmmn Ag₃Sn(001) on I4₁/amd ZrSiO₄(110)", "family": "metals on semiconductors and insulators", "design": {"substrate": "ZrSiO4", "film": "Ag3Sn", "fit": 1}, "method": "One abrupt interface between two stoichiometric slabs in vacuum, at 0 K, with the film strained to the substrate. Indices are on the axes of each space group's standard setting. Each crystal was relaxed beforehand in r²SCAN+rVV10 in VASP. The learned potential PET-MAD ranked its faces and endings, and with D3 chose the arrangement, and but for magnetic metals and some other magnets set the film's thinning and inner displacements and each slab's far face, which DFT holds as they are. r²SCAN+rVV10 in our DFT code (PAW, 480 eV, dipole correction) relaxed up to 6 Å on each side of the interface, and the same atoms of each slab alone, for up to three pairs of endings. The values are those of the pair with the highest work of separation less the cost of its two cuts, which is the potential's less what the bare slabs gain in DFT. Band edges are those of the unstrained bulk crystals in HSE06, plus any spin–orbit shift from r²SCAN in VASP, lined up by the atoms' potentials in each slab's middle, and followed to the interface along any field there.", "check_against_measurements": {"summary": "The barriers were compared with published measurements on 249 pairs, whatever face was measured and with a pair's two barriers related by its measured gap, and were 0.45 eV off for electrons and 0.53 for holes (root mean square), with the largest misses on wide gaps. Their differences between two substrates under one metal beat predicting none, though for electrons only narrowly without the gaps of over 5 eV, but those between two metals on one substrate didn't: they were 0.44 eV off against 0.38, though 70% of those measured at 0.2 eV or more had the right sign. The works were compared with those of 62 pairs, mostly from liquid drops on ceramics or glass and then raised by 28% (the median by which the solid metals' calculated surface energies exceed their liquids' measured surface tensions), and were 0.76 J/m² too high on average, most of all on nitrides, SiC and diamond, and their differences were worse than predicting none (1.04 against 0.54 J/m²). The dipole is unchecked. Where two metals' barriers were calculated to differ by 0.65 eV or more, the measured difference was typically a third of that, so a ranking of metals is the calculation's, and may not hold in real contacts. The 25 electron barriers that were calculated at 0.6 eV or less, with 1.5 eV or more for holes, were 0.5 eV too low on average. About a fifth of the library was added after this comparison: most of its magnets, ordered alloys and semimetals, every crystal of over 24 atoms, and those with Pr, Nd or a noble gas. Eleven electron barriers with those metals, seven of them Cr's, were then 0.77 eV off, or 0.43 without Cr on BN, which was 2.2 eV too low. Three more were stopped unfinished.", "properties": {"electron barrier": {"bar": "missed, with an error in a change of substrate of 0.63 eV, against a bar of 0.40 and 1.31 for predicting no change", "least_change_taken_as_resolved": "0.65 eV"}, "hole barrier": {"bar": "missed, with an error in a change of substrate of 0.80 eV, against a bar of 0.40 and 1.71 for predicting no change", "least_change_taken_as_resolved": "0.8 eV"}}, "failed": {"a barrier's change between two metals on one substrate": "an error of 0.44 eV, against a bar of 0.40 and 0.38 for predicting no change", "work of separation": "an error in a change of 1.04 J/m², against a bar of 0.45 and 0.54 for predicting no change"}}, "known_limit": "Against measurements of liquid metals on crystals with a gap, this method's works of separation did worse than predicting no change. They are those of ideal, clean faces, and can be many times the measured ones, above all on diamond, SiC and nitrides.", "warnings": ["Nothing tests how far the two crystals would react in time, or whether this interface could be grown. Other faces, endings or oxygen contents can give very different values."], "substrate": {"formula": "ZrSiO4", "space_group": "I4_1/amd", "lattice_lengths_A": [6.605, 6.605, 5.99], "face": "(110)", "cells_in_the_ending": 1, "outer_planes_before_relaxing": "O₂, ZrSi at 0.9 Å, O₂ at 1.7 Å, O₂ at 2.3 Å", "on_the_relaxed_bare_face": "each element's outermost atom lies at a depth of 0.0 Å for O, 0.8 Å for Si and 1.0 Å for Zr", "hse06_gap_eV": 6.49, "r2scan_rvv10_gap_without_spin_orbit_coupling_eV": 5.27, "spin_orbit_coupling_included": true, "bare_ionisation_energy_eV": 9.26, "bare_electron_affinity_eV": 2.78}, "film": {"formula": "Ag3Sn", "space_group": "Pmmn", "lattice_lengths_A": [4.764, 6.022, 5.165], "face": "(001)", "cells_in_the_ending": 1, "outer_planes_before_relaxing": "AgSn, Ag₂ at 0.9 Å, Ag₂ at 2.6 Å", "on_the_relaxed_bare_face": "each element's outermost atom lies at a depth of 0.0 Å for Sn and 0.3 Å for Ag", "note": "The lattice lengths are the unstrained crystal's, and the bare levels the strained film's.", "bare_work_function_eV": 4.45}, "fit": "2 cells of Ag₃Sn(001) on 2 of ZrSiO₄(110), with [010] along [001], in 56.0 Å² and 144 atoms; the film is strained by −0.5% and −1.9% in the plane and +1.7% along its normal", "values": {"electron_barrier_eV": 1.85, "hole_barrier_eV": 4.64, "work_of_separation_J_per_m2": 0.5, "shortest_distance_across_A": 2.29, "interface_dipole_eV": -0.18}, "standard_errors": {}, "definitions": {"electron_barrier_eV": "The substrate's conduction edge less the Fermi level.", "hole_barrier_eV": "The Fermi level less the substrate's valence edge.", "work_of_separation_J_per_m2": "The energy to part the interface into two relaxed slabs, with the film still strained.", "shortest_distance_across_A": "The shortest distance between an atom of the substrate and one of the film.", "interface_dipole_eV": "How far joining raises the film's levels against the substrate's, from where a common vacuum level puts them."}, "search": ["the learned potential PET-MAD, with D3's dispersion, relaxed 32 placings, and has a work of separation of 0.58 J/m² for this one", "ZrSiO₄ ends, before relaxing and in one cell of its face, in O₂, ZrSi at 0.9 Å, O₂ at 1.7 Å, O₂ at 2.3 Å", "Ag₃Sn ends, before relaxing and in one cell of its face, in AgSn, Ag₂ at 0.9 Å, Ag₂ at 2.6 Å"], "other_endings": [], "bonding": "shortest distance across 2.29 Å (Sn–O, the film's atom first); contacts within 1.17 times their covalent radii and 0.7 Å of both atoms' shortest: Sn–O 1.8 per nm² at 2.29 Å, Ag–O 1.8 per nm² at 2.37 Å, Sn–Zr 1.8 per nm² at 3.36 Å", "structure": {"cell_A": [[3.233, 5.042, 0.0], [-7.864, 5.042, 0.0], [0.0, 0.0, 48.0]], "symbols": "O O Zr Si O O O O Zr Si O O O O Zr Si O O O O Zr Si O O O O Zr Si O O O O Zr Si O O O O Zr Si O O O O Zr Si O O O O Zr Si O O O O Zr Si O O O O Zr Si O O O O Zr Si O O O O Zr Si O O O O Zr Si O O O O Zr Si O O O O Zr Si O O Sn Ag Ag Ag Ag Ag Ag Sn Sn Ag Ag Ag Ag Ag Ag Sn Sn Ag Ag Ag Ag Ag Ag Sn Sn Ag Ag Ag Ag Ag Ag Sn Sn Ag Ag Ag Ag Ag Ag Sn Sn Ag Ag Ag Ag Ag Ag Sn", "substrate_atoms": 96, "positions_from_the_learned_potential_A": [[-3.67, 6.14, 6.96], [-0.95, 3.94, 6.94], [0.46, 5.04, 7.99], [-1.16, 2.52, 7.75], [-4.83, 7.28, 8.69], [0.18, 2.82, 8.7], [-6.54, 5.46, 9.39], [1.9, 4.63, 9.4], [1.62, 2.52, 10.22], [-2.32, 5.04, 10.24], [-0.14, 1.36, 11.1], [-4.49, 8.72, 11.1], [0.6, 3.68, 11.7], [-5.23, 6.41, 11.7], [-1.16, 2.52, 12.57], [0.46, 5.04, 12.57], [-0.85, 4.6, 13.43], [-3.79, 5.48, 13.43], [-4.94, 8.0, 14.04], [0.31, 2.08, 14.04], [-2.32, 5.04, 14.9], [1.62, 2.52, 14.9], [1.47, 3.89, 15.76], [-6.1, 6.2, 15.76], [-3.33, 6.2, 16.37], [-1.3, 3.89, 16.37], [-5.09, 5.04, 17.24], [-1.16, 2.52, 17.24], [-4.78, 7.12, 18.1], [0.15, 2.96, 18.1], [-6.56, 5.48, 18.71], [1.93, 4.6, 18.71], [1.62, 2.52, 19.57], [-2.32, 5.04, 19.57], [-0.14, 1.36, 20.47], [-4.49, 8.73, 20.46], [0.61, 3.67, 21.09], [-5.23, 6.41, 21.07], [-1.16, 2.53, 21.9], [0.45, 5.04, 21.92], [-0.85, 4.61, 22.79], [-3.78, 5.47, 22.78], [-4.92, 7.98, 23.4], [0.27, 2.16, 23.49], [-0.01, 0.01, 24.16], [1.63, 2.57, 24.33], [1.72, 3.97, 25.17], [-6.19, 6.17, 25.1], [-1.35, 1.09, 6.96], [-3.26, 8.98, 6.94], [-5.09, 5.04, 7.99], [-3.47, 7.56, 7.75], [-2.51, 2.24, 8.69], [-2.13, 7.86, 8.7], [-0.99, 5.46, 9.39], [-3.65, 4.63, 9.4], [-3.93, 2.52, 10.22], [3.23, 5.04, 10.24], [-2.45, 6.4, 11.1], [-2.18, 3.68, 11.1], [-4.95, 3.68, 11.7], [0.32, 6.41, 11.7], [-3.47, 7.56, 12.57], [-5.09, 5.04, 12.57], [-6.39, 4.6, 13.43], [1.76, 5.48, 13.43], [-2.63, 2.96, 14.04], [-2.0, 7.12, 14.04], [-4.63, 10.08, 14.9], [-0.7, 7.56, 14.9], [-4.08, 3.89, 15.76], [-0.55, 6.2, 15.76], [-1.01, 1.15, 16.37], [-3.62, 8.93, 16.37], [0.46, 5.04, 17.24], [-3.47, 7.56, 17.24], [-2.46, 2.08, 18.1], [-2.17, 8.0, 18.1], [-1.01, 5.48, 18.71], [-3.62, 4.6, 18.71], [-0.7, 7.56, 19.57], [-4.63, 10.08, 19.57], [-2.45, 6.4, 20.46], [-2.18, 3.69, 20.46], [-4.95, 3.67, 21.08], [0.32, 6.41, 21.08], [-3.47, 7.55, 21.89], [-5.08, 5.04, 21.92], [-6.4, 4.62, 22.79], [1.77, 5.48, 22.8], [-2.61, 2.89, 23.43], [-2.07, 7.18, 23.44], [-2.31, 5.01, 24.21], [-3.97, 2.54, 24.32], [-3.96, 3.97, 25.09], [-0.76, 6.18, 25.14], [2.2, 4.54, 41.06], [0.59, 2.02, 40.83], [-6.13, 4.51, 40.16], [-4.48, 7.08, 40.15], [-0.23, 0.73, 38.4], [1.41, 3.3, 38.4], [-3.69, 8.32, 37.58], [-5.31, 5.8, 37.51], [2.21, 4.54, 35.79], [0.59, 2.01, 35.75], [-6.11, 4.54, 34.89], [-4.5, 7.06, 34.89], [-0.22, 0.75, 33.18], [1.4, 3.28, 33.18], [-3.69, 8.32, 32.32], [-5.31, 5.8, 32.28], [2.19, 4.55, 30.56], [0.57, 2.01, 30.53], [-6.11, 4.53, 29.73], [-4.5, 7.05, 29.76], [-0.18, 0.76, 27.93], [1.41, 3.24, 27.99], [-3.69, 8.29, 27.27], [-5.3, 5.77, 27.08], [-1.73, 7.06, 41.06], [-3.34, 4.54, 40.83], [-2.2, 1.99, 40.16], [-0.55, 4.56, 40.15], [-4.16, 3.25, 38.4], [-2.52, 5.82, 38.4], [0.24, 5.8, 37.58], [-1.38, 3.27, 37.51], [-1.72, 7.06, 35.79], [-3.34, 4.54, 35.75], [-2.18, 2.02, 34.89], [-0.57, 4.54, 34.89], [-4.15, 3.28, 33.18], [-2.53, 5.8, 33.18], [0.24, 5.8, 32.32], [-1.37, 3.28, 32.28], [-1.71, 7.03, 30.51], [-3.33, 4.52, 30.49], [-2.18, 2.02, 29.58], [-0.58, 4.51, 29.58], [-4.12, 3.26, 27.91], [-2.53, 5.73, 27.85], [0.34, 5.77, 27.13], [-1.29, 3.21, 26.96]], "relaxed_positions_A": [[-3.67, 6.14, 6.96], [-0.95, 3.94, 6.94], [0.46, 5.04, 7.99], [-1.16, 2.52, 7.75], [-4.83, 7.28, 8.69], [0.18, 2.82, 8.7], [-6.54, 5.46, 9.39], [1.9, 4.63, 9.4], [1.62, 2.52, 10.22], [-2.32, 5.04, 10.24], [-0.14, 1.36, 11.1], [-4.49, 8.72, 11.1], [0.6, 3.68, 11.7], [-5.23, 6.41, 11.7], [-1.16, 2.52, 12.57], [0.46, 5.04, 12.57], [-0.85, 4.6, 13.43], [-3.79, 5.48, 13.43], [-4.94, 8.0, 14.04], [0.31, 2.08, 14.04], [-2.32, 5.04, 14.9], [1.62, 2.52, 14.9], [1.47, 3.89, 15.76], [-6.1, 6.2, 15.76], [-3.33, 6.2, 16.37], [-1.3, 3.89, 16.37], [-5.09, 5.04, 17.24], [-1.16, 2.52, 17.24], [-4.78, 7.12, 18.1], [0.15, 2.96, 18.1], [-6.56, 5.48, 18.71], [1.93, 4.6, 18.71], [1.62, 2.52, 19.57], [-2.32, 5.04, 19.57], [-0.15, 1.37, 20.44], [-4.49, 8.72, 20.43], [0.61, 3.68, 21.06], [-5.24, 6.4, 21.04], [-1.16, 2.53, 21.92], [0.46, 5.04, 21.91], [-0.85, 4.6, 22.78], [-3.75, 5.48, 22.73], [-4.91, 7.96, 23.39], [0.28, 2.16, 23.45], [0.01, 0.01, 24.15], [1.63, 2.57, 24.31], [1.73, 3.98, 25.12], [-6.22, 6.17, 25.09], [-1.35, 1.09, 6.96], [-3.26, 8.98, 6.94], [-5.09, 5.04, 7.99], [-3.47, 7.56, 7.75], [-2.51, 2.24, 8.69], [-2.13, 7.86, 8.7], [-0.99, 5.46, 9.39], [-3.65, 4.63, 9.4], [-3.93, 2.52, 10.22], [3.23, 5.04, 10.24], [-2.45, 6.4, 11.1], [-2.18, 3.68, 11.1], [-4.95, 3.68, 11.7], [0.32, 6.41, 11.7], [-3.47, 7.56, 12.57], [-5.09, 5.04, 12.57], [-6.39, 4.6, 13.43], [1.76, 5.48, 13.43], [-2.63, 2.96, 14.04], [-2.0, 7.12, 14.04], [-4.63, 10.08, 14.9], [-0.7, 7.56, 14.9], [-4.08, 3.89, 15.76], [-0.55, 6.2, 15.76], [-1.01, 1.15, 16.37], [-3.62, 8.93, 16.37], [0.46, 5.04, 17.24], [-3.47, 7.56, 17.24], [-2.46, 2.08, 18.1], [-2.17, 8.0, 18.1], [-1.01, 5.48, 18.71], [-3.62, 4.6, 18.71], [-0.7, 7.56, 19.57], [-4.63, 10.08, 19.57], [-2.46, 6.41, 20.42], [-2.17, 3.68, 20.44], [-4.94, 3.67, 21.04], [0.31, 6.41, 21.05], [-3.46, 7.55, 21.9], [-5.08, 5.04, 21.9], [-6.4, 4.61, 22.76], [1.79, 5.48, 22.75], [-2.6, 2.88, 23.4], [-2.06, 7.19, 23.41], [-2.3, 5.02, 24.22], [-3.97, 2.56, 24.31], [-3.98, 4.02, 25.02], [-0.77, 6.2, 25.15], [2.16, 4.54, 41.14], [0.55, 2.02, 40.92], [-6.17, 4.51, 40.24], [-4.52, 7.09, 40.24], [-0.27, 0.73, 38.49], [1.37, 3.3, 38.49], [-3.73, 8.32, 37.67], [-5.35, 5.8, 37.6], [2.17, 4.54, 35.87], [0.55, 2.02, 35.84], [-6.15, 4.54, 34.97], [-4.54, 7.06, 34.97], [-0.26, 0.76, 33.27], [1.36, 3.28, 33.27], [-3.73, 8.32, 32.4], [-5.34, 5.8, 32.37], [2.15, 4.56, 30.58], [0.53, 2.02, 30.63], [-6.15, 4.54, 29.81], [-4.54, 7.06, 29.82], [-0.21, 0.8, 28.01], [1.36, 3.24, 28.06], [-3.71, 8.31, 27.35], [-5.33, 5.77, 27.16], [-1.77, 7.06, 41.14], [-3.38, 4.54, 40.92], [-2.24, 1.99, 40.24], [-0.59, 4.56, 40.24], [-4.2, 3.26, 38.49], [-2.56, 5.82, 38.49], [0.2, 5.8, 37.67], [-1.41, 3.28, 37.6], [-1.76, 7.06, 35.87], [-3.38, 4.54, 35.84], [-2.22, 2.02, 34.97], [-0.6, 4.54, 34.97], [-4.19, 3.28, 33.27], [-2.57, 5.8, 33.27], [0.2, 5.8, 32.4], [-1.41, 3.28, 32.37], [-1.74, 7.03, 30.55], [-3.36, 4.54, 30.6], [-2.19, 2.05, 29.67], [-0.62, 4.51, 29.62], [-4.14, 3.29, 28.05], [-2.57, 5.75, 27.96], [0.29, 5.82, 27.23], [-1.33, 3.25, 26.91]], "largest_force_eV_per_A": 0.042}, "run_times": ["structure search with the learned potential PET-MAD and D3 (144 atoms): 316 s on 16 vCPUs (AMD EPYC).", "r²SCAN+rVV10 potentials and edges of a bulk crystal in our DFT code (12 atoms): 5 s on 16 vCPUs (AMD EPYC).", "HSE06 band edges of a bulk crystal in our DFT code (12 atoms): 9 s on 16 vCPUs (AMD EPYC).", "r²SCAN+rVV10 relaxation of a slab in our DFT code, 3 runs (48 to 144 atoms): 43 to 1,010 s each on 16 vCPUs (AMD EPYC).", "r²SCAN+rVV10 single point of a slab in our DFT code, 3 runs (48 to 144 atoms): 96 to 466 s each on 16 vCPUs (AMD EPYC, Intel Xeon)."]}